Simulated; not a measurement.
{"series": "B at the Σ3 (111)[1-10] symmetric tilt boundary of bcc metals", "what_changes": "the host", "about": "These values are gathered from the members' own records, and the series may have further members that aren't given here. A pair of members is compared in the methods that have both. The methods disagree on it if two put it in opposite orders, each by more than any stated margin, and it's otherwise too close to tell if one is within that margin. Signs are counted likewise. A percentage is null where the mean size is within the margin. Agreement between methods doesn't show that they're right.", "quantities": [{"quantity": "segregation energy, in eV: the guest's lowest form at the boundary less its lowest in the bulk, so negative where it's bound", "methods_and_checks": ["r²SCAN relaxations, from a learned potential's search, with the other methods as single points on those structures, scaled to their own lattices. They're at 0 K, with one guest in a small periodic cell. In our tests on 14 cases in metals, twice the area moved the lowest segregation energy by 0.04 eV on average (6% of the mean size, and at most 0.20 eV), and the change in the work of separation by 0.05 eV on average (5% of the mean size, and at most 0.39 eV). Harder searches on other potentials found a form over 0.05 eV lower, in the bulk or at the boundary, in none of 40 random cases, and on the faces in 1 of 40. This sort missed its lab check, of segregation energies in metals. Differences between guests' enthalpies in one metal were off by 0.43 eV, or 139% of their measured size. The median of three of our higher-energy boundaries stood for a polycrystal. Ours is the lowest site's energy at 0 K, while a measurement is made hot, and averages over many sites."], "members": [{"member": "Mo", "r²SCAN": -2.84, "PBEsol": -2.78, "RPBE": -2.51}, {"member": "W", "r²SCAN": -3.57, "PBEsol": -3.51, "RPBE": -3.23}], "agreement": {"margin": 0.05, "all methods": {"on_each_member's_sign": {"agree": 2, "disagree": 0}, "on_each_pair's_order": {"agree": 1, "disagree": 0}}, "PBEsol against r²SCAN": {"on_each_member's_sign": {"agree": 2, "disagree": 0}, "on_each_pair's_order": {"agree": 1, "disagree": 0}, "mean_difference": 0.06, "mean_absolute_difference_as_percent_of_the_mean_size": 1.9, "mean_absolute_difference_in_changes_between_members_as_percent_of_their_mean_size": 0.0}, "RPBE against r²SCAN": {"on_each_member's_sign": {"agree": 2, "disagree": 0}, "on_each_pair's_order": {"agree": 1, "disagree": 0}, "mean_difference": 0.335, "mean_absolute_difference_as_percent_of_the_mean_size": 10.5, "mean_absolute_difference_in_changes_between_members_as_percent_of_their_mean_size": 1.4}}}, {"quantity": "change in the ideal work of separation, in eV for each guest, when the boundary is parted into two free faces, with the guest in its lowest form on or just under either face", "methods_and_checks": ["r²SCAN relaxations, from a learned potential's search, with the other methods as single points on those structures, scaled to their own lattices. They're at 0 K, with one guest in a small periodic cell. In our tests on 14 cases in metals, twice the area moved the lowest segregation energy by 0.04 eV on average (6% of the mean size, and at most 0.20 eV), and the change in the work of separation by 0.05 eV on average (5% of the mean size, and at most 0.39 eV). Harder searches on other potentials found a form over 0.05 eV lower, in the bulk or at the boundary, in none of 40 random cases, and on the faces in 1 of 40. This sort passed its lab check, of the sign of a guest's effect on cohesion in metals. Most of those measurements are loose, and the size of the change is unchecked."], "members": [{"member": "Mo", "r²SCAN": 0.92, "PBEsol": 0.88, "RPBE": 0.85}, {"member": "W", "r²SCAN": 1.15, "PBEsol": 1.24, "RPBE": 1.13}], "agreement": {"margin": 0.05, "all methods": {"on_each_member's_sign": {"agree": 2, "disagree": 0}, "on_each_pair's_order": {"agree": 1, "disagree": 0}}, "PBEsol against r²SCAN": {"on_each_member's_sign": {"agree": 2, "disagree": 0}, "on_each_pair's_order": {"agree": 1, "disagree": 0}, "mean_difference": 0.025, "mean_absolute_difference_as_percent_of_the_mean_size": 6.3, "mean_absolute_difference_in_changes_between_members_as_percent_of_their_mean_size": 56.5}, "RPBE against r²SCAN": {"on_each_member's_sign": {"agree": 2, "disagree": 0}, "on_each_pair's_order": {"agree": 1, "disagree": 0}, "mean_difference": -0.045, "mean_absolute_difference_as_percent_of_the_mean_size": 4.3, "mean_absolute_difference_in_changes_between_members_as_percent_of_their_mean_size": 21.7}}}]}